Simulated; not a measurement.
{"formula": "LaNiZnSn2", "space_group": "P4/nmm", "property": "Bader charges", "method": {"name": "r²SCAN, with Bader's analysis of the density", "program": "our DFT code", "known_error": "In our tests on over 100 crystals, our DFT code's and VASP's mean charges of an element differed by 0.01 e in the median, and by about 0.3 e at most, in perchlorates, where our DFT code's match a calculation with all the electrons."}, "notes": ["Sites are numbered by element in the order of the structure's list, and are given only where an element's atoms differ by 0.05 e or more.", "A Bader charge is not an oxidation state: in a salt it's usually smaller, and in an alloy it also counts how the atoms share the space.", "Our own script averages the atoms' charges, and gives any maximum of the density on a bond between two like atoms of a non-metal or metalloid to those atoms.", "Electrons between the atoms, as in an electride, count as an atom's unless the density has a maximum there.", "The values leave out spin–orbit coupling."], "values": {"mean_charges_e": {"La": 1.49, "Ni": -0.66, "Zn": -0.12, "Sn": -0.35}, "charges_of_unlike_sites_e": {"Sn1": -0.12, "Sn2": -0.59}, "mean_basin_volumes_Å3": {"La": 23.3, "Ni": 16.7, "Zn": 18.3, "Sn": 24.8}}, "structure": {"origin_choice": 2, "cell": {"a": 4.503, "c": 10.64}, "sites": [["La", "2c", 0.25, 0.25, 0.2581], ["Ni", "2c", 0.25, 0.25, 0.6169], ["Zn", "2a", 0.75, 0.25, 0], ["Sn", "2b", 0.75, 0.25, 0.5], ["Sn", "2c", 0.25, 0.25, 0.8519]], "relaxed_in": "r²SCAN", "starting_structure": "a guess, made by putting other elements into another crystal's structure, and relaxing or resizing it with learned potentials"}, "ground_state": {"method": "r²SCAN", "program": "our DFT code", "energy_above_hull_meV_per_atom": 1, "magnetic_order": "none"}, "run_times": {"this_property": ["Our DFT code, r²SCAN single point with Bader charges (10 atoms, 384 k-points): 28 s on 4 vCPUs (AMD EPYC)."]}}